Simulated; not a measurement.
{"reaction": "HfCpCl3 + Si(NH2)3 → HfCpCl2 + SiCl(NH2)3", "site": "Si(NH2)3 stands for a K centre, which is a threefold Si with an unpaired electron. The surface is silicon nitride.", "what": "Abstraction. It breaks Hf–Cl, and makes Si–Cl.", "abbreviations": {"Cp": "cyclopentadienyl, C5H5"}, "about": "In area-selective deposition, unwanted growth often starts at a few sites or flaws of the surface that should stay bare. This is one first reaction at such a site, of a precursor, a fragment of one, an inhibitor, a co-reactant or a by-product. The second reactant is a small molecule that stands for one site of a surface, and its other groups only cap the bonds that would go on into the solid. It's free in the gas, so it lacks the solid's stiffness, crowding and neighbouring sites, and a cap that bends round and binds can set a value or a trend. Each molecule is taken as a monomer, though some dimerise, as many of Al's do. The entropies and rates are those of two free molecules, so they don't give a chance of sticking to a surface. The reaction was listed by rule, so the same pair may react faster in another way, and its molecules may never have been made. A complex may be held by a cap, and needn't be the lowest. Formulas show which atoms were joined at the start, and no multiple bonds.", "method": {"program": "PySCF 2.15.1, in Gaussian basis sets with density fitting. Elements beyond Kr have scalar-relativistic core potentials, and lighter ones no relativity.", "search": "The learned potential OrbMol-v2 searched each molecule's shapes, conformers and spins. It sought the path from random guesses with the bonds half made, and by drawing the free molecules together, and followed each saddle down on both sides. Isomers of one complex are taken to interconvert freely.", "structures": "The lowest few forms of each molecule and the lowest path's saddles were relaxed in ωB97X-D3(BJ), in def2-TZVP with def2-SVP on C and H. So were that path's intermediates, and the reactants' complex and the deepest one where the potential binds them by over 34 kJ/mol, in one whole spin. That functional also gave the harmonic vibrations (by finite differences), the dipoles, the Mayer bond orders and the Hirshfeld charges, whose free atoms are spherical, spin-restricted Hartree–Fock ones.", "energies": "Single points on those structures in def2-TZVPD, with no counterpoise correction. ωB97M-V is the main method, and each molecule has the spin that is lowest in it. Open shells are unrestricted, and so is a singlet saddle, pair's complex or molecule with a partly filled d shell, where ωB97X-D3(BJ) finds that lower. Those states were tested for stability only in that functional, from which the others start. The d⁰ molecules of Cr, Ru and Os were tested too, unless a doubt says otherwise, but are taken as open shells only where all four functionals prefer that by 8 kJ/mol or more, since exact exchange favours it. Other singlet molecules are restricted and untested. r²SCAN has no exact exchange, and usually puts barriers too low. Spin–orbit coupling is left out, but for the levels of free O, OH and halogen atoms, which are from separate first-order PBE0 runs in our DFT code.", "CCSD(T)": "On restricted Hartree–Fock orbitals with a frozen core, in def2-TZVPP, plus MP2's change on going to def2-QZVPP. It isn't extrapolated to a complete basis. Transition metals' outer s and p shells, and the d shells of Ga to Br and In to I, are correlated in these valence bases with no counterpoise correction, which overbinds their saddles and complexes (by up to 26 kJ/mol, or 39%, in a few tests in MP2).", "thermal_terms": "Ideal gases at 1 bar, of rigid rotors with unscaled harmonic vibrations, each in one conformer. The entropy of modes under about 100 cm⁻¹ is damped by Grimme's formula. All the methods share these terms.", "rates": "Transition-state theory from the free reactants over each saddle, with Eckart's tunnelling. That is in series with their meeting, as hard spheres 5 Å across, and with the products' parting, by detailed balance with such a meeting (or for a single product, with its falling apart at kT/h). They're forward rates, in the limit of high pressure, with any complex in a steady state. An error of 10 kJ/mol changes one eightfold at 300 °C. The shared entropies' error can be tenfold too, and isn't in the spread."}, "known_errors": ["Against measurements on small molecules, ωB97M-V missed three of our five marks. Its reaction enthalpies are off by 7 kJ/mol on average (8%) in 27 cases with no transition metal, which passed, and by 20 (24%) in 14 with one, which missed. Its 16 rates of abstraction are off threefold on average, which passed. Its 12 other rates are off twentyfold, and their changes between like cases by 106%, which missed. The worst are its only two of transition metals: Ti(NMe2)4 with NH3 is ten million times too slow, for no known reason, and Fe(CO)4 with H2, which changes spin, 20,000 times too fast. Its 20 activation energies are off by 7 kJ/mol (42%), which missed. In that order CCSD(T), which lacks that Ti case, is off by 6%, 16%, elevenfold, eightfold and 21%. Four more cases have no calculated rate. Nearly all the rates are of silanes and germanes, and none is of Mo, W, Ru, Rh or Ir, nor of an exchange between centres, a silylation, an addition to an oxo or a transfer of O.", "In 47 random cases with a rate, most of them small, a separate search from other random starts gave one over ten times higher in 1 (2%), by 300,000 times, and over ten times lower in 2.", "DFT refines only the potential's lowest saddle for a stage, unless that fails. ", "No site's model was checked against a measurement on a surface. So a small difference between two sites may be chance."], "molecules": {"HfCpCl3": {"spin": "singlet", "reacting_bonds": ["Hf–Cl 2.35 Å, order 1.10"], "charges_e": ["Hf +0.56"], "dipole_D": 4.32, "symmetry_number": 1}, "Si(NH2)3": {"spin": "doublet", "dipole_D": 0.23, "symmetry_number": 3}, "HfCpCl2": {"spin": "doublet", "charges_e": ["Hf +0.46"], "dipole_D": 3.55, "symmetry_number": 1}, "SiCl(NH2)3": {"spin": "singlet", "reacting_bonds": ["Si–Cl 2.07 Å, order 1.10"], "charges_e": ["Si +0.44"], "dipole_D": 2.49, "symmetry_number": 1}}, "reaction_enthalpy_at_298_K_kJ_mol": {"ωB97M-V": -22.4, "PW6B95-D3(BJ)": -7.8, "PBE0-D3(BJ)": -8.7, "r²SCAN-D4": -4.2, "CCSD(T)": -14.3, "range": "18.2 kJ/mol, 159% of their mean size", "signs": "agree"}, "of_which_zero_point_kJ_mol": 3.8, "reaction_entropy_at_298_K_J_mol_K": -7.7, "ωB97M-V_reaction_free_energy_at_1_bar_kJ_mol": {"100 °C": -19.5, "200 °C": -18.7, "300 °C": -17.8, "400 °C": -16.8}, "paths": [{"whole_spin": "doublet", "tries": 312, "path": "The lowest found. A lower one may exist.", "stages": [{"saddle_between": "the reactants' complex and the products' complex, by descents in DFT", "imaginary_mode_cm-1": "213i", "enthalpy_over_the_free_reactants_at_298_K_kJ_mol": {"ωB97M-V": -18.3, "PW6B95-D3(BJ)": -19.0, "PBE0-D3(BJ)": -9.5, "r²SCAN-D4": 3.4, "range": "22.4 kJ/mol, 178% of their mean size", "signs": "differ"}, "of_which_zero_point_kJ_mol": 10.1, "entropy_at_298_K_J_mol_K": -220.0, "parting": ["Hf–Cl 2.54 Å, order 0.57"], "forming": ["Si–Cl 2.35 Å, order 0.62"], "other_bonds_between_the_two": ["Hf–Si 2.74 Å, order 0.44", "Hf–N 2.40 Å, order 0.43"], "charge_on_the_first_reactants_atoms_e": -0.26, "spin_on_them": 0.76, "structure_Å": "Hf 0.00 0.00 0.00; C -1.07 -2.09 -0.83; H -0.66 -3.04 -0.48; C -2.10 -1.35 -0.20; H -2.62 -1.64 0.71; C -2.31 -0.17 -0.95; H -3.02 0.62 -0.73; C -1.41 -0.19 -2.05; H -1.30 0.60 -2.80; C -0.64 -1.38 -1.98; H 0.14 -1.69 -2.68; Cl 0.68 -1.64 1.73; Cl -0.16 2.37 -0.71; Cl 2.49 0.20 -0.50; N 2.40 2.90 1.28; H 3.37 3.04 1.05; H 1.81 3.48 0.71; Si 1.90 1.29 1.50; N 0.19 1.28 2.02; H -0.30 2.16 1.99; H 0.00 0.75 2.86; N 2.98 0.51 2.54; H 2.95 -0.49 2.66; H 3.37 1.01 3.33"}], "lowest_complexes_found": [{"what": "the reactants' complex", "enthalpy_over_the_free_reactants_at_298_K_kJ_mol": {"ωB97M-V": -116.6, "PW6B95-D3(BJ)": -117.2, "PBE0-D3(BJ)": -107.1, "r²SCAN-D4": -102.2, "range": "15.0 kJ/mol, 14% of their mean size", "signs": "agree"}, "entropy_at_298_K_J_mol_K": -217.1, "parting": ["Hf–Cl 2.49 Å, order 0.88"], "forming": ["Si–Cl 3.29 Å, order 0.03"], "other_bonds_between_the_two": ["Hf–N 2.39 Å, order 0.42", "Hf–N 2.39 Å, order 0.47"], "charge_on_the_first_reactants_atoms_e": -0.33, "spin_on_them": 0.03}]}], "rates": {"°C": [100, 200, 300, 400], "log10_rate_constant_cm3_per_molecule_and_s": {"ωB97M-V": [-15.4, -15.7, -16.0, -16.1], "PW6B95-D3(BJ)": [-15.3, -15.7, -15.9, -16.0], "PBE0-D3(BJ)": [-16.6, -16.7, -16.8, -16.8], "r²SCAN-D4": [-18.4, -18.1, -17.9, -17.8], "range": [3.1, 2.4, 2.0, 1.8]}, "ωB97M-V_log10_chance_per_collision": [-5.8, -6.2, -6.5, -6.7], "ωB97M-V_limited_at_300_°C_by": "a saddle", "ωB97M-V_tunnelling_factor_at_the_highest_saddle": [1.0, 1.0, 1.0, 1.0]}, "doubts": ["An open 5d shell has strong spin–orbit coupling, which is left out, and can move these energies by tens of kJ/mol.", "Some of these results are doubtful; see the notes after them."], "notes_on_the_results": {"doubts": ["The highest saddle is also held by another of the model's groups (Hf–N 2.40 Å, order 0.43). Unless that is a neighbouring group of the site itself, a surface may not offer it, so the saddle may lie too low.", "Only one of the two searches found the lowest saddle, and it found no other near it. So this pair's saddles are easily missed, and a far lower one may exist.", "Its highest saddle lies below the free reactants in electronic energy, where transition-state theory overstates the rate. No barrier was sought on the way into the complex before it."]}, "run_times": ["search over shapes, conformers and spins, with the learned potential OrbMol-v2, 4 runs (10 to 14 atoms): 23 to 55 s each on 4 vCPUs (AMD EPYC, Intel Xeon).", "ωB97X-D3(BJ) relaxations and vibrations, and single points in four functionals, in PySCF, 4 runs (10 to 14 atoms): 205 to 1,043 s each on 8 vCPUs (AMD EPYC, Intel Xeon).", "search for a reaction's path, with the learned potential OrbMol-v2, 2 runs (24 atoms): 923 to 1,328 s each on 16 vCPUs (AMD EPYC).", "ωB97X-D3(BJ) saddle search and vibrations, and single points in four functionals, in PySCF (24 atoms): 13,524 s on 16 vCPUs (AMD EPYC).", "ωB97X-D3(BJ) relaxation of a complex, its vibrations, and single points in four functionals, in PySCF (24 atoms): 6,843 s on 16 vCPUs (AMD EPYC).", "CCSD(T) in a triple-zeta basis, and MP2 in that and a quadruple-zeta one, in PySCF, 2 runs (13 to 14 atoms): 5,719 to 10,648 s each on 32 vCPUs (AMD EPYC).", "CCSD(T) in a triple-zeta basis, and MP2 in that and a quadruple-zeta one, in PySCF, 2 runs (10 to 11 atoms): 298 to 573 s each on 8 vCPUs (AMD EPYC)."]}